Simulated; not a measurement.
{"material": "R-3c AlF₃(10-14) on Pm-3m SrTiO₃(110)", "family": "junctions of semiconductors and insulators", "design": {"substrate": "SrTiO3", "film": "AlF3", "fit": 1}, "method": "One abrupt interface between two stoichiometric slabs in vacuum, at 0 K, with the film strained to the substrate. Indices are on the axes of each space group's standard setting. Each crystal was relaxed beforehand in r²SCAN+rVV10 in VASP. The learned potential PET-MAD ranked its faces and endings, and with D3 chose the arrangement, and but for magnetic metals and some other magnets set the film's thinning and inner displacements and each slab's far face, which DFT holds as they are. r²SCAN+rVV10 in our DFT code (PAW, 480 eV, dipole correction) relaxed up to 6 Å on each side of the interface, and the same atoms of each slab alone, for up to three pairs of endings. The values are those of the pair with the highest work of separation less the cost of its two cuts, which is the potential's less what the bare slabs gain in DFT. Band edges are those of the unstrained bulk crystals in HSE06, plus any spin–orbit shift from r²SCAN in VASP, lined up by the atoms' potentials in each slab's middle, and followed to the interface along any field there.", "check_against_measurements": {"summary": "The valence offsets were compared with published measurements on 103 pairs, whatever face was measured, and the conduction offsets on 40, many of them derived from measured gaps. They were 0.91 and 0.93 eV off (root mean square). Half of the valence offsets were within 0.38 eV, but 19 missed by over 1 eV, and the worst by 3.9 eV. Sorted afterwards, those with a face that is said to be made neutral by a partly filled plane, or with a warning of a field, did no better than predicting no change, and those with a gap of over 6 eV were about 1.2 eV off. The work and the dipole are unchecked. About a fifth of the library was added after this comparison: most of its magnets, ordered alloys and semimetals, every crystal of over 24 atoms, and those with Pr, Nd or a noble gas.", "properties": {"valence offset": {"bar": "missed, with a mean error in a change of 0.92 eV, against a bar of 0.35 and 1.76 for predicting no change", "least_change_taken_as_resolved": "0.95 eV"}, "conduction offset": {"bar": "missed, with a mean error in a change of 0.70 eV, against a bar of 0.35 and 1.42 for predicting no change", "least_change_taken_as_resolved": "0.95 eV"}}}, "known_limit": "Our DFT code often warns that a k-mesh, which is shifted off Γ, lacks the crystal's symmetry. For 107 bulk crystals with that warning, the HSE06 gaps were within 0.1 eV of VASP's. Its effect on the slabs is untested.", "warnings": ["Nothing tests how far the two crystals would react in time, or whether this interface could be grown. Other faces, endings or oxygen contents can give very different values."], "caution": "Some of these results are doubtful; see the notes after them.", "substrate": {"formula": "SrTiO3", "space_group": "Pm-3m", "lattice_lengths_A": [3.902, 3.902, 3.902], "face": "(110)", "cells_in_the_ending": 1, "outer_planes_before_relaxing": "O, SrTiO at 1.4 Å, O₂ at 2.8 Å (the cut goes through a plane of O₂, and leaves it partly filled, with O)", "on_the_relaxed_bare_face": "each element's outermost atom lies at a depth of 0.0 Å for O, 1.0 Å for Ti and 1.0 Å for Sr", "hse06_gap_eV": 3.34, "r2scan_rvv10_gap_without_spin_orbit_coupling_eV": 2.27, "spin_orbit_coupling_included": true, "bare_ionisation_energy_eV": 7.16, "bare_electron_affinity_eV": 3.83}, "film": {"formula": "AlF3", "space_group": "R-3c", "lattice_lengths_A": [4.795, 4.795, 12.48], "face": "(10-14)", "cells_in_the_ending": 1, "outer_planes_before_relaxing": "F, F at 0.5 Å, Al₂F₂ at 1.5 Å, F₂ at 2.5 Å (the cut goes through a plane of F₂, and leaves it partly filled, with F)", "on_the_relaxed_bare_face": "each element's outermost atom lies at a depth of 0.0 Å for F and 1.4 Å for Al", "note": "The lattice lengths are the unstrained crystal's, and the bare levels the strained film's.", "hse06_gap_eV": 10.75, "r2scan_rvv10_gap_without_spin_orbit_coupling_eV": 9.22, "spin_orbit_coupling_included": false, "bare_ionisation_energy_eV": 14.01, "bare_electron_affinity_eV": 3.27}, "fit": "2 cells of AlF₃(10-14) on 3 of SrTiO₃(110), with [20-2-1] along [1-11], in 64.6 Å² and 233 atoms; the film is strained by −0.3% and −2.4% in the plane and −0.1% along its normal", "values": {"valence_offset_eV": -2.98, "conduction_offset_eV": 4.43, "work_of_separation_J_per_m2": 1.76, "shortest_distance_across_A": 1.81, "interface_dipole_eV": 3.88, "alignment": "straddling (type I), with the lower conduction edge in SrTiO₃ and the higher valence edge in SrTiO₃"}, "standard_errors": {}, "definitions": {"valence_offset_eV": "The film's valence edge less the substrate's.", "conduction_offset_eV": "The film's conduction edge less the substrate's.", "work_of_separation_J_per_m2": "The energy to part the interface into two relaxed slabs, with the film still strained.", "shortest_distance_across_A": "The shortest distance between an atom of the substrate and one of the film.", "interface_dipole_eV": "How far joining raises the film's levels against the substrate's, from where a common vacuum level puts them."}, "search": ["the learned potential PET-MAD, with D3's dispersion, relaxed 64 placings of 3 pairs of endings, and has a work of separation of 1.79 J/m² for this one", "SrTiO₃ ends, before relaxing and in one cell of its face, in O, SrTiO at 1.4 Å, O₂ at 2.8 Å (the cut goes through a plane of O₂, and leaves it partly filled, with O)", "AlF₃ ends, before relaxing and in one cell of its face, in F, F at 0.5 Å, Al₂F₂ at 1.5 Å, F₂ at 2.5 Å (the cut goes through a plane of F₂, and leaves it partly filled, with F)"], "other_endings": ["in the same DFT with AlF₃ ending in F₂, Al₂F₂ at 1.5 Å, F₂ at 2.5 Å, F₂ at 3.0 Å, which ranks 0.22 J/m² behind: valence offset −3.49 eV, conduction offset +3.92 eV, dipole +3.37 eV and work of separation 1.54 J/m², with a bare ionisation energy of 14.02 eV for AlF₃ and Al–O nearest across (its joined cell's furthest atom, of O, moved 2.68 Å; less sure, for a rearranged joined cell and a rearranged bare slab)", "in the same DFT with AlF₃ ending in F₂, Al₂F₂ at 1.0 Å, F₂ at 2.0 Å, F₂ at 2.5 Å, which ranks 0.35 J/m² behind: valence offset −4.13 eV, conduction offset +3.28 eV, dipole +2.65 eV and work of separation 1.41 J/m², with a bare ionisation energy of 13.94 eV for AlF₃ and Al–O nearest across (its joined cell's furthest atom, of F, moved 2.18 Å; less sure, for a rearranged joined cell)"], "bonding": "shortest distance across 1.81 Å (Al–O, the film's atom first); contacts within 1.17 times their covalent radii and 0.7 Å of both atoms' shortest: Al–O 6.2 per nm² at 1.81–1.90 Å, F–Ti 4.6 per nm² at 2.04–2.45 Å, F–Sr 9.3 per nm² at 2.24–2.70 Å", "structure": {"cell_A": [[3.902, 5.518, 0.0], [-7.804, 5.518, 0.0], [0.0, 0.0, 53.76]], "symbols": "O Sr Ti O O O Sr Ti O O O Sr Ti O O O Sr Ti O O O Sr Ti O O O Sr Ti O O O Sr Ti O O O Sr Ti O O O Sr Ti O O O Sr Ti O O O Sr Ti O O O Sr Ti O O O Sr Ti O O O Sr Ti O O O Sr Ti O O O Sr Ti O O O Sr Ti O O O Sr Ti O O O Sr Ti O O O Sr Ti O O O Sr Ti O O F F Al Al F F F F F F Al Al F F F F F F Al Al F F F F F F Al Al F F F F F F Al Al F F F F F F Al Al F F F F F F Al Al F F F F F F Al Al F F F F F F Al Al F F F F F F Al Al F F F F F F Al Al F F F F F F Al Al F F F F F F Al Al F F F F F F Al Al F F F F F F Al Al F F F F F F Al Al F F F F", "substrate_atoms": 105, "positions_from_the_learned_potential_A": [[-5.85, 4.44, 7.2], [-3.9, 5.59, 8.28], [-1.95, 8.55, 8.23], [-3.9, 8.12, 8.1], [-1.95, 6.72, 9.52], [-1.95, 9.48, 9.78], [-3.9, 8.31, 11.05], [-1.95, 5.58, 11.0], [-3.9, 5.5, 11.01], [-5.85, 4.14, 12.4], [-1.95, 6.9, 12.4], [-3.9, 5.52, 13.78], [-1.95, 8.28, 13.78], [-3.9, 8.28, 13.78], [-1.95, 6.9, 15.16], [-5.85, 4.14, 15.16], [-3.9, 8.28, 16.54], [-1.95, 5.52, 16.54], [-3.9, 5.52, 16.54], [-5.85, 4.14, 17.91], [-1.95, 6.9, 17.91], [-3.9, 5.52, 19.29], [-1.95, 8.28, 19.29], [-3.9, 8.28, 19.29], [-1.93, 6.89, 20.7], [-1.94, 9.61, 20.71], [-3.86, 8.3, 22.03], [-1.91, 5.58, 22.13], [-3.9, 5.57, 22.0], [-5.7, 4.11, 23.57], [-1.83, 6.77, 23.52], [-3.79, 5.51, 24.79], [-2.11, 8.54, 25.1], [-3.92, 8.22, 24.59], [-2.54, 9.82, 26.25], [1.95, 4.44, 7.2], [0.0, 0.07, 8.28], [1.95, 3.03, 8.23], [0.0, 2.6, 8.1], [-5.85, 6.72, 9.52], [1.95, 3.96, 9.78], [0.0, 2.79, 11.05], [-5.85, 5.58, 11.0], [-3.9, 11.02, 11.01], [1.95, 4.14, 12.4], [-5.85, 6.9, 12.4], [0.0, 0.0, 13.78], [1.95, 2.76, 13.78], [0.0, 2.76, 13.78], [-5.85, 6.9, 15.16], [1.95, 4.14, 15.16], [0.0, 2.76, 16.54], [-5.85, 5.52, 16.54], [0.0, 0.0, 16.54], [1.95, 4.14, 17.91], [-5.85, 6.9, 17.91], [0.0, 0.0, 19.29], [1.95, 2.76, 19.29], [0.0, 2.76, 19.29], [-5.87, 6.84, 20.62], [1.96, 4.07, 20.72], [-0.01, 2.81, 21.94], [-5.77, 5.56, 21.99], [-3.92, 11.0, 22.03], [1.95, 4.21, 23.53], [-5.84, 6.89, 23.35], [-7.64, 5.63, 24.46], [-5.78, 8.31, 24.71], [-0.08, 2.62, 24.42], [1.37, 3.34, 26.27], [-1.95, 4.44, 7.2], [0.0, 5.59, 8.28], [-1.95, 3.03, 8.23], [0.0, 8.12, 8.1], [1.95, 6.72, 9.52], [-1.95, 3.96, 9.78], [-3.9, 2.79, 11.05], [1.95, 5.58, 11.0], [0.0, 5.5, 11.01], [-1.95, 4.14, 12.4], [-1.95, 1.38, 12.4], [0.0, 5.52, 13.78], [-1.95, 2.76, 13.78], [-3.9, 2.76, 13.78], [-1.95, 1.38, 15.16], [-1.95, 4.14, 15.16], [-3.9, 2.76, 16.54], [1.95, 5.52, 16.54], [0.0, 5.52, 16.54], [-1.95, 4.14, 17.91], [-1.95, 1.38, 17.91], [0.0, 5.52, 19.29], [-1.95, 2.76, 19.29], [-3.9, 2.76, 19.29], [1.93, 6.86, 20.69], [-1.96, 4.09, 20.64], [-0.03, 8.27, 22.04], [1.92, 5.57, 22.07], [-0.01, 5.38, 22.0], [-2.21, 4.01, 23.35], [1.75, 6.86, 23.51], [0.35, 5.56, 25.07], [-1.76, 2.95, 24.8], [-0.32, 8.21, 25.61], [-1.63, 4.45, 25.86], [-2.22, 8.03, 46.56], [-5.48, 5.79, 46.17], [-2.44, 8.33, 44.96], [-4.48, 5.55, 44.87], [-3.84, 7.2, 44.89], [-4.86, 3.81, 44.81], [-2.94, 5.08, 44.05], [-3.38, 9.55, 44.05], [-1.83, 7.48, 43.51], [-5.39, 5.84, 43.38], [-6.28, 7.11, 42.48], [-4.31, 9.85, 42.5], [-3.82, 3.28, 42.47], [-4.83, 8.15, 42.49], [-2.86, 9.39, 41.53], [-3.31, 5.55, 41.52], [-5.7, 6.34, 40.94], [-1.37, 7.4, 41.0], [-2.28, 8.61, 39.99], [-4.23, 5.86, 40.0], [-3.71, 7.56, 40.0], [-4.75, 4.16, 40.0], [-2.8, 5.38, 39.0], [-3.2, 9.81, 39.0], [-1.68, 7.82, 38.49], [-5.17, 6.16, 38.49], [-6.1, 7.35, 37.5], [-4.15, 10.11, 37.5], [-3.63, 3.53, 37.51], [-4.67, 8.41, 37.51], [-2.72, 9.63, 36.51], [-3.12, 5.79, 36.51], [-5.5, 6.56, 36.0], [-1.19, 7.65, 36.0], [-2.12, 8.84, 35.01], [-4.07, 6.08, 35.01], [-3.55, 7.78, 35.01], [-4.59, 4.38, 35.02], [-2.64, 5.61, 34.02], [-3.04, 10.04, 34.02], [-1.52, 8.05, 33.5], [-5.01, 6.39, 33.51], [-5.94, 7.58, 32.52], [-3.99, 10.34, 32.52], [-3.47, 3.76, 32.52], [-4.51, 8.64, 32.52], [-2.55, 9.86, 31.5], [-2.94, 6.03, 31.54], [-5.32, 6.78, 31.02], [-1.02, 7.86, 30.99], [-1.9, 9.05, 30.0], [-3.89, 6.32, 30.03], [-3.35, 8.02, 30.01], [-4.37, 4.59, 30.05], [-2.42, 5.96, 29.02], [-2.78, 10.23, 28.99], [-1.26, 8.28, 28.44], [-4.89, 6.54, 28.55], [-5.84, 7.74, 27.56], [0.21, 7.97, 27.41], [-3.39, 4.23, 27.56], [-4.32, 8.7, 27.65], [-2.55, 6.7, 26.53], [-2.14, 1.96, 26.52], [1.68, 5.28, 46.56], [-1.58, 3.03, 46.17], [1.46, 5.57, 44.96], [-0.58, 2.79, 44.87], [0.06, 4.44, 44.89], [-0.96, 1.05, 44.81], [0.96, 2.33, 44.05], [0.52, 6.79, 44.05], [2.07, 4.72, 43.51], [-1.48, 3.08, 43.38], [-2.38, 4.35, 42.48], [-0.4, 7.09, 42.5], [0.09, 0.52, 42.47], [-0.93, 5.39, 42.49], [1.04, 6.63, 41.53], [0.6, 2.79, 41.52], [-1.8, 3.58, 40.94], [2.53, 4.64, 41.0], [1.62, 5.86, 39.99], [-0.33, 3.1, 40.0], [0.19, 4.8, 40.0], [-0.85, 1.4, 40.0], [1.1, 2.62, 39.0], [0.7, 7.05, 39.0], [2.22, 5.06, 38.49], [-1.27, 3.4, 38.49], [-2.2, 4.59, 37.5], [-0.25, 7.35, 37.5], [0.27, 0.77, 37.51], [-0.77, 5.65, 37.51], [1.18, 6.87, 36.51], [0.78, 3.03, 36.51], [-1.6, 3.8, 36.0], [2.71, 4.89, 36.0], [1.78, 6.08, 35.01], [-0.17, 3.33, 35.01], [0.36, 5.02, 35.01], [-0.69, 1.63, 35.02], [1.26, 2.85, 34.02], [0.86, 7.28, 34.02], [2.38, 5.29, 33.5], [-1.11, 3.63, 33.51], [-2.04, 4.82, 32.52], [-0.09, 7.58, 32.52], [0.44, 1.0, 32.52], [-0.61, 5.88, 32.52], [1.34, 7.14, 31.5], [0.94, 3.26, 31.5], [-1.46, 4.04, 31.0], [2.85, 5.14, 31.05], [1.95, 6.32, 30.01], [-0.03, 3.59, 30.0], [0.48, 5.3, 30.02], [-0.55, 1.9, 30.01], [1.36, 3.08, 29.01], [-2.81, 2.03, 28.95], [2.6, 5.41, 28.63], [-0.96, 3.99, 28.46], [-1.86, 5.23, 27.48], [-3.82, 10.4, 27.54], [0.54, 1.12, 27.55], [-0.29, 6.18, 27.37], [-5.4, 6.72, 26.05], [2.81, 5.29, 26.27]], "relaxed_positions_A": [[-5.85, 4.44, 7.2], [-3.9, 5.59, 8.28], [-1.95, 8.55, 8.23], [-3.9, 8.12, 8.1], [-1.95, 6.72, 9.52], [-1.95, 9.48, 9.78], [-3.9, 8.31, 11.05], [-1.95, 5.58, 11.0], [-3.9, 5.5, 11.01], [-5.85, 4.14, 12.4], [-1.95, 6.9, 12.4], [-3.9, 5.52, 13.78], [-1.95, 8.28, 13.78], [-3.9, 8.28, 13.78], [-1.95, 6.9, 15.16], [-5.85, 4.14, 15.16], [-3.9, 8.28, 16.54], [-1.95, 5.52, 16.54], [-3.9, 5.52, 16.54], [-5.85, 4.14, 17.91], [-1.95, 6.9, 17.91], [-3.9, 5.52, 19.29], [-1.95, 8.28, 19.29], [-3.9, 8.28, 19.29], [-1.93, 6.89, 20.69], [-1.95, 9.61, 20.72], [-3.84, 8.3, 22.04], [-1.89, 5.58, 22.13], [-3.9, 5.56, 21.98], [-5.7, 4.13, 23.58], [-1.85, 6.79, 23.49], [-3.77, 5.54, 24.78], [-2.11, 8.56, 25.1], [-3.91, 8.2, 24.59], [-2.57, 9.83, 26.26], [1.95, 4.44, 7.2], [0.0, 0.07, 8.28], [1.95, 3.03, 8.23], [0.0, 2.6, 8.1], [-5.85, 6.72, 9.52], [1.95, 3.96, 9.78], [0.0, 2.79, 11.05], [-5.85, 5.58, 11.0], [-3.9, 11.02, 11.01], [1.95, 4.14, 12.4], [-5.85, 6.9, 12.4], [0.0, 0.0, 13.78], [1.95, 2.76, 13.78], [0.0, 2.76, 13.78], [-5.85, 6.9, 15.16], [1.95, 4.14, 15.16], [0.0, 2.76, 16.54], [-5.85, 5.52, 16.54], [0.0, 0.0, 16.54], [1.95, 4.14, 17.91], [-5.85, 6.9, 17.91], [0.0, 0.0, 19.29], [1.95, 2.76, 19.29], [0.0, 2.76, 19.29], [-5.87, 6.84, 20.62], [1.96, 4.07, 20.72], [-0.0, 2.79, 21.92], [-5.76, 5.56, 21.99], [-3.92, 11.03, 22.03], [1.99, 4.22, 23.54], [-5.83, 6.89, 23.34], [-7.63, 5.65, 24.47], [-5.78, 8.31, 24.71], [-0.06, 2.65, 24.4], [1.37, 3.34, 26.28], [-1.95, 4.44, 7.2], [0.0, 5.59, 8.28], [-1.95, 3.03, 8.23], [0.0, 8.12, 8.1], [1.95, 6.72, 9.52], [-1.95, 3.96, 9.78], [-3.9, 2.79, 11.05], [1.95, 5.58, 11.0], [0.0, 5.5, 11.01], [-1.95, 4.14, 12.4], [-1.95, 1.38, 12.4], [0.0, 5.52, 13.78], [-1.95, 2.76, 13.78], [-3.9, 2.76, 13.78], [-1.95, 1.38, 15.16], [-1.95, 4.14, 15.16], [-3.9, 2.76, 16.54], [1.95, 5.52, 16.54], [0.0, 5.52, 16.54], [-1.95, 4.14, 17.91], [-1.95, 1.38, 17.91], [0.0, 5.52, 19.29], [-1.95, 2.76, 19.29], [-3.9, 2.76, 19.29], [1.93, 6.86, 20.7], [-1.96, 4.09, 20.64], [-0.02, 8.26, 22.04], [1.93, 5.57, 22.08], [-0.01, 5.39, 22.0], [-2.23, 4.02, 23.35], [1.75, 6.86, 23.53], [0.44, 5.54, 25.17], [-1.74, 2.96, 24.78], [-0.37, 8.18, 25.65], [-1.62, 4.45, 25.87], [-2.23, 8.03, 46.56], [-5.49, 5.79, 46.17], [-2.45, 8.33, 44.97], [-4.5, 5.55, 44.87], [-3.86, 7.2, 44.89], [-4.87, 3.81, 44.81], [-2.95, 5.08, 44.05], [-3.39, 9.55, 44.05], [-1.84, 7.48, 43.51], [-5.4, 5.84, 43.38], [-6.3, 7.1, 42.48], [-4.32, 9.85, 42.5], [-3.83, 3.28, 42.47], [-4.85, 8.15, 42.49], [-2.87, 9.38, 41.53], [-3.32, 5.55, 41.52], [-5.71, 6.33, 40.95], [-1.38, 7.4, 41.0], [-2.29, 8.61, 40.0], [-4.24, 5.86, 40.0], [-3.72, 7.56, 40.0], [-4.77, 4.16, 40.0], [-2.82, 5.38, 39.01], [-3.21, 9.81, 39.01], [-1.69, 7.82, 38.49], [-5.18, 6.16, 38.49], [-6.11, 7.35, 37.5], [-4.16, 10.11, 37.51], [-3.64, 3.53, 37.51], [-4.69, 8.41, 37.51], [-2.73, 9.63, 36.51], [-3.13, 5.78, 36.51], [-5.51, 6.56, 36.0], [-1.2, 7.65, 36.0], [-2.13, 8.84, 35.01], [-4.08, 6.08, 35.01], [-3.56, 7.78, 35.02], [-4.61, 4.38, 35.02], [-2.65, 5.61, 34.02], [-3.05, 10.04, 34.02], [-1.53, 8.05, 33.51], [-5.02, 6.38, 33.51], [-5.95, 7.58, 32.52], [-4.0, 10.34, 32.52], [-3.48, 3.76, 32.52], [-4.53, 8.64, 32.53], [-2.57, 9.87, 31.51], [-2.96, 6.02, 31.54], [-5.34, 6.79, 31.02], [-1.03, 7.86, 31.0], [-1.92, 9.06, 30.01], [-3.91, 6.32, 30.03], [-3.37, 8.01, 30.02], [-4.39, 4.6, 30.05], [-2.43, 5.94, 29.05], [-2.8, 10.22, 29.0], [-1.28, 8.29, 28.46], [-4.9, 6.55, 28.55], [-5.85, 7.74, 27.56], [0.17, 7.98, 27.43], [-3.4, 4.22, 27.57], [-4.33, 8.7, 27.67], [-2.59, 6.67, 26.57], [-2.17, 1.98, 26.51], [1.67, 5.27, 46.56], [-1.59, 3.03, 46.17], [1.45, 5.57, 44.97], [-0.59, 2.79, 44.87], [0.05, 4.44, 44.89], [-0.97, 1.05, 44.81], [0.95, 2.32, 44.05], [0.51, 6.79, 44.05], [2.06, 4.72, 43.51], [-1.5, 3.08, 43.38], [-2.39, 4.35, 42.48], [-0.41, 7.09, 42.5], [0.07, 0.52, 42.47], [-0.94, 5.39, 42.49], [1.03, 6.63, 41.53], [0.58, 2.79, 41.52], [-1.81, 3.58, 40.95], [2.52, 4.64, 41.0], [1.61, 5.85, 40.0], [-0.34, 3.1, 40.0], [0.18, 4.8, 40.0], [-0.86, 1.4, 40.0], [1.09, 2.62, 39.01], [0.69, 7.05, 39.01], [2.21, 5.06, 38.49], [-1.28, 3.4, 38.49], [-2.21, 4.59, 37.5], [-0.26, 7.35, 37.51], [0.26, 0.77, 37.51], [-0.78, 5.65, 37.51], [1.17, 6.87, 36.51], [0.77, 3.03, 36.51], [-1.61, 3.8, 36.0], [2.7, 4.89, 36.0], [1.77, 6.08, 35.01], [-0.18, 3.32, 35.01], [0.34, 5.02, 35.02], [-0.7, 1.62, 35.02], [1.25, 2.85, 34.02], [0.85, 7.28, 34.02], [2.37, 5.29, 33.51], [-1.12, 3.63, 33.51], [-2.05, 4.82, 32.52], [-0.1, 7.58, 32.52], [0.42, 1.0, 32.52], [-0.62, 5.88, 32.53], [1.33, 7.13, 31.51], [0.93, 3.26, 31.51], [-1.46, 4.04, 31.0], [2.84, 5.14, 31.05], [1.94, 6.33, 30.01], [-0.04, 3.59, 30.0], [0.48, 5.29, 30.02], [-0.56, 1.9, 30.01], [1.35, 3.08, 29.01], [-2.83, 2.03, 28.95], [2.58, 5.42, 28.64], [-0.97, 3.97, 28.47], [-1.88, 5.22, 27.5], [-3.83, 10.41, 27.55], [0.54, 1.12, 27.55], [-0.31, 6.18, 27.43], [-5.41, 6.71, 26.05], [2.8, 5.31, 26.27]], "largest_force_eV_per_A": 0.065}, "notes_on_the_results": {"warnings": ["SrTiO₃'s bare levels, and so the dipole, are those of its partly filled plane, and may be far from a real surface's. So may the line-up, where the crystals hardly bond.", "AlF₃'s bare levels, and so the dipole, are those of its partly filled plane, and may be far from a real surface's. So may the line-up, where the crystals hardly bond.", "The joined cell has rearranged, moving an atom of F in AlF₃ by 2.7 Å, and another search could end elsewhere.", "The crystals have begun to react or mix, and the values include that. These atoms have lost at least half of their shortest bonds to their own crystal, and are bonded to the other: 1 O of SrTiO₃ (from Ti to Al).", "Alone, the slab of AlF₃ has rearranged, moving an atom of F by 2.1 Å. Its bare levels are that slab's, and the work is measured against it."]}, "run_times": ["structure search with the learned potential PET-MAD and D3 (233 atoms): 978 s on 16 vCPUs (Intel Xeon).", "r²SCAN+rVV10 potentials and edges of a bulk crystal in our DFT code, 2 runs (5 to 8 atoms): 4 to 9 s each on 16 vCPUs (AMD EPYC).", "HSE06 band edges of a bulk crystal in our DFT code, 2 runs (5 to 8 atoms): 5 to 10 s each on 16 vCPUs (Intel Xeon).", "r²SCAN+rVV10 relaxation of a slab in our DFT code, 7 runs (105 to 233 atoms): 93 to 1,475 s each on 16 vCPUs (AMD EPYC, Intel Xeon).", "r²SCAN+rVV10 single point of a slab in our DFT code, 7 runs (105 to 233 atoms): 42 to 259 s each on 16 vCPUs (AMD EPYC, Intel Xeon)."]}